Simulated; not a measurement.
{"material": "I4/mcm CsN₃(112) on C2/c Li₃TaO₄(001)", "family": "junctions of semiconductors and insulators", "design": {"substrate": "Li3TaO4", "film": "CsN3", "fit": 1}, "method": "One abrupt interface between two stoichiometric slabs in vacuum, at 0 K, with the film strained to the substrate. Indices are on the axes of each space group's standard setting. Each crystal was relaxed beforehand in r²SCAN+rVV10 in VASP. The learned potential PET-MAD ranked its faces and endings, and with D3 chose the arrangement, and but for magnetic metals and some other magnets set the film's thinning and inner displacements and each slab's far face, which DFT holds as they are. r²SCAN+rVV10 in our DFT code (PAW, 480 eV, dipole correction) relaxed up to 6 Å on each side of the interface, and the same atoms of each slab alone, for up to three pairs of endings. The values are those of the pair with the highest work of separation less the cost of its two cuts, which is the potential's less what the bare slabs gain in DFT. Band edges are those of the unstrained bulk crystals in HSE06, plus any spin–orbit shift from r²SCAN in VASP, lined up by the atoms' potentials in each slab's middle, and followed to the interface along any field there.", "check_against_measurements": {"summary": "The valence offsets were compared with published measurements on 103 pairs, whatever face was measured, and the conduction offsets on 40, many of them derived from measured gaps. They were 0.91 and 0.93 eV off (root mean square). Half of the valence offsets were within 0.38 eV, but 19 missed by over 1 eV, and the worst by 3.9 eV. Sorted afterwards, those with a face that is said to be made neutral by a partly filled plane, or with a warning of a field, did no better than predicting no change, and those with a gap of over 6 eV were about 1.2 eV off. The work and the dipole are unchecked. About a fifth of the library was added after this comparison: most of its magnets, ordered alloys and semimetals, every crystal of over 24 atoms, and those with Pr, Nd or a noble gas.", "properties": {"valence offset": {"bar": "missed, with a mean error in a change of 0.92 eV, against a bar of 0.35 and 1.76 for predicting no change", "least_change_taken_as_resolved": "0.95 eV"}, "conduction offset": {"bar": "missed, with a mean error in a change of 0.70 eV, against a bar of 0.35 and 1.42 for predicting no change", "least_change_taken_as_resolved": "0.95 eV"}}}, "known_limit": "Our DFT code often warns that a k-mesh, which is shifted off Γ, lacks the crystal's symmetry. For 107 bulk crystals with that warning, the HSE06 gaps were within 0.1 eV of VASP's. Its effect on the slabs is untested.", "warnings": ["Only those faces of Li₃TaO₄ that have small cells were tried, so it may have one of lower energy.", "Nothing tests how far the two crystals would react in time, or whether this interface could be grown. Other faces, endings or oxygen contents can give very different values."], "substrate": {"formula": "Li3TaO4", "space_group": "C2/c", "lattice_lengths_A": [8.431, 8.459, 9.246], "face": "(001)", "cells_in_the_ending": 1, "outer_planes_before_relaxing": "Li₃TaO₄, Li₃TaO₄ at 2.1 Å", "on_the_relaxed_bare_face": "each element's outermost atom lies at a depth of 0.0 Å for O, 0.2 Å for Li and 0.5 Å for Ta", "hse06_gap_eV": 6.16, "r2scan_rvv10_gap_without_spin_orbit_coupling_eV": 5.12, "spin_orbit_coupling_included": true, "bare_ionisation_energy_eV": 7.67, "bare_electron_affinity_eV": 1.51}, "film": {"formula": "CsN3", "space_group": "I4/mcm", "lattice_lengths_A": [6.496, 6.496, 7.977], "face": "(112)", "cells_in_the_ending": 1, "outer_planes_before_relaxing": "N, Cs₂N₄ at 0.8 Å, N at 1.6 Å", "on_the_relaxed_bare_face": "each element's outermost atom lies at a depth of 0.0 Å for N and 0.7 Å for Cs", "note": "The lattice lengths are the unstrained crystal's, and the bare levels the strained film's.", "hse06_gap_eV": 5.4, "r2scan_rvv10_gap_without_spin_orbit_coupling_eV": 4.51, "spin_orbit_coupling_included": true, "bare_ionisation_energy_eV": 5.44, "bare_electron_affinity_eV": 0.04}, "fit": "2 cells of CsN₃(112) on 3 of Li₃TaO₄(001), with [11-1] along [1-10], in 107.0 Å² and 336 atoms; the film is strained by −1.8% and −2.5% in the plane and +1.9% along its normal", "values": {"valence_offset_eV": 0.61, "conduction_offset_eV": -0.15, "work_of_separation_J_per_m2": 0.67, "shortest_distance_across_A": 2.18, "interface_dipole_eV": -1.62, "alignment": "between types I and II, as the two conduction edges are nearly level"}, "standard_errors": {"work_of_separation_J_per_m2": 0.01, "valence_offset_eV": 0.02, "conduction_offset_eV": 0.02, "interface_dipole_eV": 0.01}, "definitions": {"valence_offset_eV": "The film's valence edge less the substrate's.", "conduction_offset_eV": "The film's conduction edge less the substrate's.", "work_of_separation_J_per_m2": "The energy to part the interface into two relaxed slabs, with the film still strained.", "shortest_distance_across_A": "The shortest distance between an atom of the substrate and one of the film.", "interface_dipole_eV": "How far joining raises the film's levels against the substrate's, from where a common vacuum level puts them.", "standard_errors": "Rough allowances for tied endings, a field in a slab, charge in r²SCAN's bands or a semimetal's gap on the k-mesh. They aren't statistical, and leave out the method's own error."}, "search": ["the learned potential PET-MAD, with D3's dispersion, relaxed 32 placings of 2 pairs of endings, and has a work of separation of 0.70 J/m² for this one", "Li₃TaO₄ ends, before relaxing and in one cell of its face, in Li₃TaO₄, Li₃TaO₄ at 2.1 Å", "CsN₃ ends, before relaxing and in one cell of its face, in N, Cs₂N₄ at 0.8 Å, N at 1.6 Å"], "other_endings": ["in the same DFT with Li₃TaO₄ ending in Li₃TaO₄, Li₃TaO₄ at 2.2 Å, which ranks 0.02 J/m² behind: valence offset +0.57 eV, conduction offset −0.18 eV, dipole −1.64 eV and work of separation 0.65 J/m², with a bare ionisation energy of 7.66 eV for Li₃TaO₄ and N–Li nearest across (its joined cell's furthest atom, of N, moved 0.65 Å)", "another pair of endings ties with the first, in this ranking or in the potential's alone, so its values could have come first"], "bonding": "shortest distance across 2.18 Å (N–Li, the film's atom first); contacts within 1.17 times their covalent radii and 0.7 Å of both atoms' shortest: N–Li 0.9 per nm² at 2.18 Å, N–Ta 2.8 per nm² at 2.30–2.36 Å, Cs–O 9.3 per nm² at 2.99–3.59 Å, Cs–Li 6.5 per nm² at 3.04–3.67 Å", "structure": {"cell_A": [[5.971, 0.0, 0.0], [-0.059, 17.914, 0.0], [0.0, 0.0, 51.2]], "symbols": "O Li O Ta Li O O Li Li O O Li Ta O Li O O Li O Ta Li O O Li Li O O Li Ta O Li O O Li O Ta Li O O Li Li O O Li Ta O Li O O Li O Ta Li O O Li Li O O Li Ta O Li O O Li O Ta Li O O Li Li O O Li Ta O Li O O Li O Ta Li O O Li Li O O Li Ta O Li O O Li O Ta Li O O Li Li O O Li Ta O Li O O Li O Ta Li O O Li Li O O Li Ta O Li O O Li O Ta Li O O Li Li O O Li Ta O Li O O Li O Ta Li O O Li Li O O Li Ta O Li O O Li O Ta Li O O Li Li O O Li Ta O Li O O Li O Ta Li O O Li Li O O Li Ta O Li O O Li O Ta Li O O Li Li O O Li Ta O Li O O Li O Ta Li O O Li Li O O Li Ta O Li O O Li O Ta Li O O Li Li O O Li Ta O Li O N Cs Cs N N N N N N Cs Cs N N N N N N Cs Cs N N N N N N Cs Cs N N N N N N Cs Cs N N N N N N Cs Cs N N N N N N Cs Cs N N N N N N Cs Cs N N N N N N Cs Cs N N N N N N Cs Cs N N N N N N Cs Cs N N N N N N Cs Cs N N N N N", "substrate_atoms": 240, "positions_from_the_learned_potential_A": [[0.97, 1.98, 6.86], [5.23, 0.83, 6.99], [3.63, 5.46, 6.78], [2.15, 0.55, 7.28], [5.08, 4.14, 7.09], [0.8, 5.2, 7.22], [3.64, 2.21, 7.3], [2.08, 3.59, 7.08], [0.75, 2.28, 9.11], [2.33, 0.77, 9.16], [5.16, 3.73, 9.16], [0.45, 5.23, 9.23], [3.95, 2.31, 9.19], [5.18, 0.87, 9.28], [3.83, 5.28, 9.4], [2.32, 3.64, 9.32], [3.62, 2.33, 11.19], [2.15, 0.76, 11.23], [0.79, 5.15, 11.23], [2.03, 3.72, 11.29], [5.47, 0.77, 11.28], [0.8, 2.31, 11.35], [3.64, 5.14, 11.39], [5.2, 3.74, 11.4], [3.72, 2.26, 13.25], [2.32, 3.82, 13.25], [5.16, 0.69, 13.29], [0.75, 1.99, 13.34], [3.72, 5.43, 13.35], [2.31, 0.7, 13.4], [0.73, 5.32, 13.43], [5.14, 3.84, 13.44], [3.8, 5.13, 15.31], [2.24, 3.65, 15.32], [0.67, 2.3, 15.35], [5.22, 3.53, 15.4], [2.23, 1.01, 15.41], [3.79, 2.3, 15.46], [0.64, 5.15, 15.5], [5.23, 0.73, 15.5], [3.73, 5.22, 17.36], [5.3, 3.83, 17.37], [2.18, 0.68, 17.41], [3.47, 2.25, 17.46], [0.94, 5.23, 17.47], [2.18, 3.81, 17.51], [0.83, 2.24, 17.55], [5.33, 0.67, 17.56], [0.63, 5.31, 19.43], [5.13, 3.74, 19.44], [3.78, 2.17, 19.47], [5.02, 0.75, 19.52], [2.48, 3.73, 19.52], [3.77, 5.29, 19.57], [0.66, 2.15, 19.61], [2.22, 0.76, 19.62], [0.7, 5.24, 21.52], [5.32, 0.83, 21.47], [2.16, 3.68, 21.51], [3.69, 4.99, 21.59], [0.75, 2.45, 21.58], [5.29, 3.68, 21.64], [3.72, 2.33, 21.65], [2.16, 0.87, 21.67], [0.83, 2.14, 23.53], [5.19, 0.7, 23.6], [3.6, 5.28, 23.58], [2.23, 0.53, 23.64], [5.13, 3.98, 23.64], [0.75, 5.3, 23.72], [3.66, 2.15, 23.76], [2.22, 3.71, 23.81], [0.76, 2.28, 25.47], [2.28, 0.75, 25.58], [5.16, 3.64, 25.73], [0.22, 5.28, 25.61], [3.86, 2.28, 25.71], [5.11, 0.79, 25.75], [3.46, 5.2, 26.09], [2.35, 3.47, 25.84], [0.95, 7.95, 6.86], [5.21, 6.8, 6.99], [3.61, 11.44, 6.78], [2.13, 6.52, 7.28], [5.06, 10.11, 7.09], [0.78, 11.17, 7.22], [3.62, 8.18, 7.3], [2.06, 9.56, 7.08], [0.73, 8.25, 9.11], [2.31, 6.74, 9.16], [5.14, 9.7, 9.16], [0.43, 11.2, 9.23], [3.93, 8.28, 9.19], [5.16, 6.84, 9.28], [3.81, 11.26, 9.4], [2.3, 9.61, 9.32], [3.6, 8.31, 11.19], [2.13, 6.73, 11.23], [0.77, 11.12, 11.23], [2.01, 9.7, 11.29], [5.45, 6.74, 11.28], [0.78, 8.28, 11.35], [3.62, 11.11, 11.39], [5.18, 9.71, 11.4], [3.7, 8.23, 13.25], [2.3, 9.79, 13.25], [5.14, 6.66, 13.29], [0.73, 7.96, 13.34], [3.7, 11.4, 13.35], [2.29, 6.67, 13.4], [0.71, 11.29, 13.43], [5.12, 9.81, 13.44], [3.78, 11.1, 15.31], [2.22, 9.62, 15.32], [0.65, 8.27, 15.35], [5.2, 9.5, 15.4], [2.21, 6.98, 15.41], [3.77, 8.27, 15.46], [0.62, 11.12, 15.5], [5.21, 6.71, 15.5], [3.71, 11.19, 17.36], [5.28, 9.8, 17.37], [2.16, 6.66, 17.41], [3.45, 8.22, 17.46], [0.92, 11.2, 17.47], [2.16, 9.78, 17.51], [0.81, 8.21, 17.55], [5.31, 6.64, 17.56], [0.61, 11.28, 19.43], [5.11, 9.71, 19.44], [3.76, 8.14, 19.47], [5.0, 6.72, 19.52], [2.46, 9.7, 19.52], [3.75, 11.26, 19.57], [0.64, 8.12, 19.61], [2.2, 6.73, 19.62], [0.67, 11.21, 21.5], [5.29, 6.8, 21.48], [2.15, 9.64, 21.51], [3.69, 10.94, 21.57], [0.73, 8.41, 21.58], [5.27, 9.64, 21.63], [3.7, 8.28, 21.66], [2.13, 6.83, 21.7], [0.8, 8.14, 23.54], [5.15, 6.66, 23.61], [3.59, 11.25, 23.57], [2.19, 6.51, 23.69], [5.14, 9.94, 23.6], [0.74, 11.26, 23.65], [3.65, 8.13, 23.78], [2.24, 9.69, 23.74], [0.78, 8.46, 25.47], [2.25, 6.83, 25.61], [5.16, 9.67, 25.63], [0.28, 11.26, 25.51], [3.85, 8.31, 25.72], [5.05, 6.82, 25.9], [3.67, 11.18, 25.69], [2.37, 9.56, 25.89], [0.93, 13.92, 6.86], [5.19, 12.77, 6.99], [3.59, 17.41, 6.78], [2.11, 12.49, 7.28], [5.04, 16.09, 7.09], [0.76, 17.14, 7.22], [3.6, 14.15, 7.3], [2.04, 15.54, 7.08], [0.71, 14.22, 9.11], [2.29, 12.71, 9.16], [5.12, 15.67, 9.16], [0.41, 17.17, 9.23], [3.91, 14.25, 9.19], [5.14, 12.81, 9.28], [3.79, 17.23, 9.4], [2.28, 15.58, 9.32], [3.58, 14.28, 11.19], [2.11, 12.7, 11.23], [0.75, 17.09, 11.23], [1.99, 15.67, 11.29], [5.43, 12.71, 11.28], [0.76, 14.25, 11.35], [3.6, 17.08, 11.39], [5.16, 15.69, 11.4], [3.68, 14.2, 13.25], [2.28, 15.76, 13.25], [5.12, 12.64, 13.29], [0.71, 13.93, 13.34], [3.68, 17.38, 13.35], [2.27, 12.64, 13.4], [0.69, 17.26, 13.43], [5.1, 15.78, 13.44], [3.76, 17.07, 15.31], [2.2, 15.59, 15.32], [0.63, 14.24, 15.35], [5.18, 15.47, 15.4], [2.19, 12.95, 15.41], [3.75, 14.24, 15.46], [0.6, 17.09, 15.5], [5.19, 12.68, 15.5], [3.69, 17.16, 17.36], [5.26, 15.77, 17.37], [2.14, 12.63, 17.41], [3.43, 14.19, 17.46], [0.9, 17.17, 17.47], [2.14, 15.75, 17.51], [0.79, 14.18, 17.55], [5.29, 12.61, 17.56], [0.59, 17.25, 19.43], [5.09, 15.68, 19.44], [3.74, 14.11, 19.47], [4.98, 12.69, 19.52], [2.44, 15.67, 19.52], [3.73, 17.23, 19.57], [0.62, 14.09, 19.61], [2.18, 12.7, 19.62], [0.66, 17.19, 21.51], [5.27, 12.77, 21.47], [2.13, 15.62, 21.5], [3.67, 16.93, 21.57], [0.7, 14.39, 21.57], [5.24, 15.61, 21.62], [3.67, 14.27, 21.64], [2.11, 12.81, 21.66], [0.77, 14.09, 23.53], [5.14, 12.65, 23.56], [3.59, 17.21, 23.56], [2.17, 12.49, 23.63], [5.13, 15.91, 23.6], [0.74, 17.22, 23.64], [3.62, 14.08, 23.75], [2.19, 15.66, 23.74], [0.71, 14.3, 25.49], [2.21, 12.75, 25.57], [5.11, 15.6, 25.69], [0.31, 17.23, 25.51], [3.78, 14.26, 25.7], [5.03, 12.78, 25.84], [3.68, 17.12, 25.65], [2.3, 15.51, 25.76], [4.0, 0.82, 44.42], [-0.0, 16.48, 44.07], [0.08, 3.04, 44.08], [3.02, 0.81, 43.78], [3.02, 14.24, 43.87], [2.98, 15.42, 43.94], [3.06, 13.07, 43.82], [2.03, 0.8, 43.14], [0.36, 14.23, 41.87], [2.61, 3.04, 40.86], [2.58, 16.45, 40.9], [5.58, 14.22, 40.97], [5.61, 0.78, 40.99], [5.59, 1.95, 41.01], [5.57, 17.51, 40.97], [4.84, 14.22, 40.06], [3.2, 0.76, 38.61], [5.26, 16.44, 37.8], [5.32, 3.0, 37.81], [2.33, 0.76, 37.8], [2.29, 14.2, 37.8], [2.26, 15.37, 37.85], [2.32, 13.03, 37.76], [1.47, 0.76, 37.0], [5.72, 14.2, 35.54], [1.9, 3.0, 34.73], [1.87, 16.44, 34.74], [4.85, 14.2, 34.74], [4.9, 0.76, 34.74], [4.87, 1.93, 34.78], [4.87, 17.51, 34.69], [3.99, 14.2, 33.93], [2.35, 0.73, 32.46], [4.56, 16.45, 31.69], [4.51, 2.95, 31.67], [1.57, 0.75, 31.58], [1.61, 14.16, 31.5], [1.6, 15.34, 31.49], [1.61, 12.99, 31.51], [0.79, 0.75, 30.7], [5.13, 14.12, 29.55], [0.98, 3.04, 28.49], [1.17, 16.42, 28.4], [4.3, 14.11, 28.74], [4.0, 0.81, 28.37], [3.83, 1.92, 27.99], [4.09, 17.64, 28.74], [3.44, 14.12, 27.93], [3.97, 9.78, 44.42], [0.03, 7.52, 44.07], [0.05, 12.0, 44.08], [2.99, 9.77, 43.78], [3.05, 5.29, 43.87], [3.01, 6.46, 43.94], [3.09, 4.11, 43.82], [2.0, 9.76, 43.14], [0.39, 5.27, 41.87], [2.58, 12.0, 40.86], [2.61, 7.49, 40.9], [5.61, 5.27, 40.97], [5.58, 9.73, 40.99], [5.56, 10.91, 41.01], [5.6, 8.56, 40.97], [4.87, 5.26, 40.06], [3.17, 9.72, 38.61], [5.29, 7.48, 37.8], [5.29, 11.96, 37.81], [2.3, 9.72, 37.8], [2.32, 5.24, 37.8], [2.29, 6.41, 37.85], [2.35, 4.08, 37.76], [1.44, 9.72, 37.0], [5.75, 5.24, 35.54], [1.87, 11.96, 34.73], [1.9, 7.48, 34.74], [4.88, 5.24, 34.74], [4.87, 9.72, 34.74], [4.84, 10.89, 34.78], [4.9, 8.55, 34.69], [4.02, 5.24, 33.93], [2.3, 9.73, 32.47], [4.5, 7.54, 31.64], [4.59, 11.89, 31.75], [1.54, 9.71, 31.58], [1.53, 5.23, 31.6], [1.52, 6.4, 31.6], [1.53, 4.05, 31.6], [0.77, 9.69, 30.7], [5.03, 5.24, 29.61], [1.13, 11.86, 28.39], [1.0, 7.43, 28.44], [4.1, 5.25, 28.89], [3.97, 9.58, 28.47], [4.0, 10.66, 28.88], [3.96, 8.46, 28.06], [3.17, 5.25, 28.19]], "relaxed_positions_A": [[0.97, 1.98, 6.86], [5.23, 0.83, 6.99], [3.63, 5.46, 6.78], [2.15, 0.55, 7.28], [5.08, 4.14, 7.09], [0.8, 5.2, 7.22], [3.64, 2.21, 7.3], [2.08, 3.59, 7.08], [0.75, 2.28, 9.11], [2.33, 0.77, 9.16], [5.16, 3.73, 9.16], [0.45, 5.23, 9.23], [3.95, 2.31, 9.19], [5.18, 0.87, 9.28], [3.83, 5.28, 9.4], [2.32, 3.64, 9.32], [3.62, 2.33, 11.19], [2.15, 0.76, 11.23], [0.79, 5.15, 11.23], [2.03, 3.72, 11.29], [5.47, 0.77, 11.28], [0.8, 2.31, 11.35], [3.64, 5.14, 11.39], [5.2, 3.74, 11.4], [3.72, 2.26, 13.25], [2.32, 3.82, 13.25], [5.16, 0.69, 13.29], [0.75, 1.99, 13.34], [3.72, 5.43, 13.35], [2.31, 0.7, 13.4], [0.73, 5.32, 13.43], [5.14, 3.84, 13.44], [3.8, 5.13, 15.31], [2.24, 3.65, 15.32], [0.67, 2.3, 15.35], [5.22, 3.53, 15.4], [2.23, 1.01, 15.41], [3.79, 2.3, 15.46], [0.64, 5.15, 15.5], [5.23, 0.73, 15.5], [3.73, 5.22, 17.36], [5.3, 3.83, 17.37], [2.18, 0.68, 17.41], [3.47, 2.25, 17.46], [0.94, 5.23, 17.47], [2.18, 3.81, 17.51], [0.83, 2.24, 17.55], [5.33, 0.67, 17.56], [0.63, 5.31, 19.43], [5.13, 3.74, 19.44], [3.78, 2.17, 19.47], [5.02, 0.75, 19.52], [2.48, 3.73, 19.52], [3.77, 5.29, 19.57], [0.66, 2.15, 19.61], [2.22, 0.76, 19.62], [0.71, 5.25, 21.51], [5.31, 0.83, 21.48], [2.16, 3.68, 21.53], [3.7, 4.99, 21.59], [0.74, 2.45, 21.58], [5.28, 3.67, 21.64], [3.72, 2.32, 21.66], [2.16, 0.86, 21.68], [0.82, 2.14, 23.54], [5.19, 0.7, 23.59], [3.6, 5.28, 23.6], [2.22, 0.52, 23.65], [5.14, 3.98, 23.64], [0.75, 5.3, 23.73], [3.66, 2.15, 23.77], [2.22, 3.7, 23.79], [0.74, 2.28, 25.48], [2.28, 0.75, 25.59], [5.15, 3.64, 25.75], [0.25, 5.28, 25.62], [3.85, 2.29, 25.71], [5.1, 0.8, 25.76], [3.49, 5.2, 26.08], [2.34, 3.48, 25.85], [0.95, 7.95, 6.86], [5.21, 6.8, 6.99], [3.61, 11.44, 6.78], [2.13, 6.52, 7.28], [5.06, 10.11, 7.09], [0.78, 11.17, 7.22], [3.62, 8.18, 7.3], [2.06, 9.56, 7.08], [0.73, 8.25, 9.11], [2.31, 6.74, 9.16], [5.14, 9.7, 9.16], [0.43, 11.2, 9.23], [3.93, 8.28, 9.19], [5.16, 6.84, 9.28], [3.81, 11.26, 9.4], [2.3, 9.61, 9.32], [3.6, 8.31, 11.19], [2.13, 6.73, 11.23], [0.77, 11.12, 11.23], [2.01, 9.7, 11.29], [5.45, 6.74, 11.28], [0.78, 8.28, 11.35], [3.62, 11.11, 11.39], [5.18, 9.71, 11.4], [3.7, 8.23, 13.25], [2.3, 9.79, 13.25], [5.14, 6.66, 13.29], [0.73, 7.96, 13.34], [3.7, 11.4, 13.35], [2.29, 6.67, 13.4], [0.71, 11.29, 13.43], [5.12, 9.81, 13.44], [3.78, 11.1, 15.31], [2.22, 9.62, 15.32], [0.65, 8.27, 15.35], [5.2, 9.5, 15.4], [2.21, 6.98, 15.41], [3.77, 8.27, 15.46], [0.62, 11.12, 15.5], [5.21, 6.71, 15.5], [3.71, 11.19, 17.36], [5.28, 9.8, 17.37], [2.16, 6.66, 17.41], [3.45, 8.22, 17.46], [0.92, 11.2, 17.47], [2.16, 9.78, 17.51], [0.81, 8.21, 17.55], [5.31, 6.64, 17.56], [0.61, 11.28, 19.43], [5.11, 9.71, 19.44], [3.76, 8.14, 19.47], [5.0, 6.72, 19.52], [2.46, 9.7, 19.52], [3.75, 11.26, 19.57], [0.64, 8.12, 19.61], [2.2, 6.73, 19.62], [0.68, 11.21, 21.5], [5.29, 6.8, 21.48], [2.14, 9.64, 21.53], [3.7, 10.95, 21.57], [0.73, 8.41, 21.58], [5.27, 9.64, 21.63], [3.7, 8.27, 21.66], [2.13, 6.83, 21.71], [0.8, 8.14, 23.55], [5.15, 6.67, 23.59], [3.59, 11.25, 23.59], [2.18, 6.51, 23.7], [5.14, 9.93, 23.61], [0.74, 11.26, 23.66], [3.65, 8.13, 23.78], [2.24, 9.68, 23.72], [0.77, 8.45, 25.48], [2.25, 6.83, 25.63], [5.15, 9.67, 25.65], [0.29, 11.25, 25.52], [3.84, 8.3, 25.72], [5.04, 6.82, 25.92], [3.67, 11.18, 25.71], [2.36, 9.56, 25.9], [0.93, 13.92, 6.86], [5.19, 12.77, 6.99], [3.59, 17.41, 6.78], [2.11, 12.49, 7.28], [5.04, 16.09, 7.09], [0.76, 17.14, 7.22], [3.6, 14.15, 7.3], [2.04, 15.54, 7.08], [0.71, 14.22, 9.11], [2.29, 12.71, 9.16], [5.12, 15.67, 9.16], [0.41, 17.17, 9.23], [3.91, 14.25, 9.19], [5.14, 12.81, 9.28], [3.79, 17.23, 9.4], [2.28, 15.58, 9.32], [3.58, 14.28, 11.19], [2.11, 12.7, 11.23], [0.75, 17.09, 11.23], [1.99, 15.67, 11.29], [5.43, 12.71, 11.28], [0.76, 14.25, 11.35], [3.6, 17.08, 11.39], [5.16, 15.69, 11.4], [3.68, 14.2, 13.25], [2.28, 15.76, 13.25], [5.12, 12.64, 13.29], [0.71, 13.93, 13.34], [3.68, 17.38, 13.35], [2.27, 12.64, 13.4], [0.69, 17.26, 13.43], [5.1, 15.78, 13.44], [3.76, 17.07, 15.31], [2.2, 15.59, 15.32], [0.63, 14.24, 15.35], [5.18, 15.47, 15.4], [2.19, 12.95, 15.41], [3.75, 14.24, 15.46], [0.6, 17.09, 15.5], [5.19, 12.68, 15.5], [3.69, 17.16, 17.36], [5.26, 15.77, 17.37], [2.14, 12.63, 17.41], [3.43, 14.19, 17.46], [0.9, 17.17, 17.47], [2.14, 15.75, 17.51], [0.79, 14.18, 17.55], [5.29, 12.61, 17.56], [0.59, 17.25, 19.43], [5.09, 15.68, 19.44], [3.74, 14.11, 19.47], [4.98, 12.69, 19.52], [2.44, 15.67, 19.52], [3.73, 17.23, 19.57], [0.62, 14.09, 19.61], [2.18, 12.7, 19.62], [0.67, 17.19, 21.5], [5.27, 12.78, 21.48], [2.12, 15.62, 21.52], [3.68, 16.93, 21.57], [0.7, 14.39, 21.57], [5.24, 15.61, 21.62], [3.68, 14.26, 21.64], [2.12, 12.8, 21.68], [0.77, 14.09, 23.54], [5.13, 12.66, 23.56], [3.58, 17.2, 23.57], [2.17, 12.48, 23.65], [5.13, 15.9, 23.61], [0.73, 17.21, 23.65], [3.62, 14.09, 23.77], [2.19, 15.65, 23.74], [0.7, 14.29, 25.51], [2.21, 12.75, 25.59], [5.1, 15.6, 25.72], [0.33, 17.23, 25.54], [3.77, 14.26, 25.71], [5.03, 12.78, 25.87], [3.68, 17.14, 25.67], [2.3, 15.51, 25.79], [4.09, 0.82, 44.37], [0.08, 16.48, 44.02], [0.17, 3.05, 44.03], [3.11, 0.81, 43.73], [3.11, 14.25, 43.83], [3.07, 15.42, 43.89], [3.15, 13.07, 43.77], [2.12, 0.8, 43.09], [0.45, 14.23, 41.83], [2.7, 3.04, 40.81], [2.67, 16.45, 40.85], [5.67, 14.23, 40.92], [5.69, 0.78, 40.94], [5.67, 1.95, 40.96], [5.65, 17.52, 40.92], [4.92, 14.22, 40.01], [3.28, 0.77, 38.56], [5.34, 16.44, 37.75], [5.41, 3.01, 37.76], [2.42, 0.77, 37.76], [2.37, 14.2, 37.76], [2.34, 15.37, 37.8], [2.4, 13.03, 37.71], [1.55, 0.77, 36.95], [5.8, 14.2, 35.49], [1.98, 3.01, 34.68], [1.96, 16.44, 34.7], [4.94, 14.2, 34.69], [4.98, 0.77, 34.69], [4.95, 1.93, 34.73], [4.96, 17.51, 34.64], [4.07, 14.2, 33.88], [2.37, 0.73, 32.46], [4.61, 16.47, 31.67], [4.54, 2.91, 31.64], [1.6, 0.75, 31.57], [1.66, 14.17, 31.52], [1.64, 15.35, 31.53], [1.68, 12.99, 31.51], [0.83, 0.76, 30.68], [5.16, 14.12, 29.57], [0.94, 3.06, 28.47], [1.16, 16.41, 28.41], [4.31, 14.11, 28.77], [3.97, 0.84, 28.4], [3.8, 1.95, 28.0], [4.07, 17.68, 28.79], [3.43, 14.12, 27.98], [4.06, 9.78, 44.37], [0.11, 7.53, 44.02], [0.14, 12.0, 44.03], [3.08, 9.77, 43.73], [3.14, 5.29, 43.83], [3.1, 6.46, 43.89], [3.18, 4.12, 43.77], [2.09, 9.76, 43.09], [0.48, 5.28, 41.83], [2.67, 12.0, 40.81], [2.7, 7.49, 40.85], [5.7, 5.27, 40.92], [5.66, 9.73, 40.94], [5.64, 10.91, 40.96], [5.68, 8.56, 40.92], [4.95, 5.26, 40.01], [3.25, 9.72, 38.56], [5.37, 7.48, 37.75], [5.38, 11.96, 37.76], [2.39, 9.72, 37.76], [2.4, 5.24, 37.76], [2.37, 6.41, 37.8], [2.43, 4.08, 37.71], [1.52, 9.72, 36.95], [5.83, 5.24, 35.49], [1.95, 11.96, 34.68], [1.99, 7.48, 34.7], [4.97, 5.25, 34.69], [4.95, 9.72, 34.69], [4.92, 10.89, 34.73], [4.99, 8.56, 34.64], [4.1, 5.25, 33.88], [2.32, 9.73, 32.48], [4.5, 7.57, 31.59], [4.65, 11.87, 31.73], [1.56, 9.7, 31.58], [1.55, 5.23, 31.62], [1.53, 6.41, 31.62], [1.57, 4.05, 31.61], [0.8, 9.67, 30.68], [5.01, 5.23, 29.65], [1.14, 11.85, 28.38], [0.97, 7.41, 28.42], [4.07, 5.24, 28.93], [3.97, 9.56, 28.5], [4.02, 10.64, 28.91], [3.93, 8.44, 28.08], [3.14, 5.25, 28.22]], "largest_force_eV_per_A": 0.207}, "run_times": ["structure search with the learned potential PET-MAD and D3 (336 atoms): 1,235 s on 16 vCPUs (AMD EPYC).", "r²SCAN+rVV10 potentials and edges of a bulk crystal in our DFT code, 2 runs (8 to 32 atoms): 6 to 25 s each on 16 vCPUs (AMD EPYC).", "HSE06 band edges of a bulk crystal in our DFT code (32 atoms): 13 s on 60 vCPUs (AMD EPYC).", "HSE06 band edges of a bulk crystal in our DFT code (8 atoms): 7 s on 16 vCPUs (AMD EPYC).", "r²SCAN+rVV10 relaxation of a slab in our DFT code, 5 runs (96 to 336 atoms): 76 to 2,347 s each on 16 vCPUs (AMD EPYC).", "r²SCAN+rVV10 single point of a slab in our DFT code, 5 runs (96 to 336 atoms): 41 to 714 s each on 16 vCPUs (AMD EPYC, Intel Xeon)."]}